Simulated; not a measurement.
{"series": "Local modes of P_Ge–P_Si in SiGe, ordered as zinc blende (the real alloy is random), by charge", "what_changes": "the charge", "about": "These values are gathered from the members' own records, and the series may have further members that aren't given here. A pair of members is compared in the methods that have both. The methods disagree on it if two put it in opposite orders, each by more than any stated margin, and it's otherwise too close to tell if one is within that margin. Signs are counted likewise. A percentage is null where the mean size is within the margin. Agreement between methods doesn't show that they're right.", "quantities": [{"quantity": "the harmonic wavenumber of the highest local vibrational mode of the defect's light atoms and their neighbours, in cm⁻¹", "methods_and_checks": ["Plane-wave PAW DFT in VASP, by finite displacements, in cells of 64 to 224 sites. Each method relaxes the defect itself, on one fixed lattice. A mode counts as local only outside the host's phonon bands, so a defect with none may still vibrate faster than one whose mode lies in a gap between them. Another method's value is for the mode that is highest in r²SCAN, though it may not be that method's own highest. It's r²SCAN's value times their ratio, which may be from a smaller cell or fewer k-points. A small v is a vacancy. For modes of heavier atoms, r²SCAN passed a check against 45 measured lines in semiconductors, with none in an oxide. It found no mode for one. Its harmonic values of the rest were 2.0% off on average and 9% at worst, and its changes between defects in one host were 8% off, with the right sign in 269 of the 270 that were over 3%. HSE06 was about 2% off, and PBEsol and RPBE 3 to 4% too low."], "members": [{"member": "0", "note": "In r²SCAN it lies 15% above the host's phonon bands. The light atom with the largest share is P (49%), which is nearest to Si at 2.24 Å and Si at 2.24 Å.", "r²SCAN": 476.0, "HSE06": 487.0, "PBEsol": 452.0, "RPBE": 469.0}, {"member": "+1", "note": "In r²SCAN it lies 5% above the host's phonon bands. The light atom with the largest share is P (40%), which is nearest to Si at 2.30 Å and Si at 2.30 Å.", "r²SCAN": 437.0, "HSE06": 446.0, "RPBE": 434.0}], "agreement": {"margin": 10.0, "all methods": {"on_each_member's_sign": {"agree": 2, "disagree": 0}, "on_each_pair's_order": {"agree": 1, "disagree": 0}}, "HSE06 against r²SCAN": {"on_each_member's_sign": {"agree": 2, "disagree": 0}, "on_each_pair's_order": {"agree": 1, "disagree": 0}, "mean_difference": 10.0, "mean_absolute_difference_as_percent_of_the_mean_size": 2.2, "mean_absolute_difference_in_changes_between_members_as_percent_of_their_mean_size": 5.1}, "RPBE against r²SCAN": {"on_each_member's_sign": {"agree": 2, "disagree": 0}, "on_each_pair's_order": {"agree": 1, "disagree": 0}, "mean_difference": -5.0, "mean_absolute_difference_as_percent_of_the_mean_size": 1.1, "mean_absolute_difference_in_changes_between_members_as_percent_of_their_mean_size": 10.3}}}]}